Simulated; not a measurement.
{"formula": "V15Mo", "space_group": "Cmmm", "property": "Bader charges", "method": {"name": "r²SCAN, with Bader's analysis of the density", "program": "our DFT code", "known_error": "In our tests on over 100 crystals, our DFT code's and VASP's mean charges of an element differed by 0.01 e in the median, and by about 0.3 e at most, in perchlorates, where our DFT code's match a calculation with all the electrons."}, "notes": ["Sites are numbered by element in the order of the structure's list, and are given only where an element's atoms differ by 0.05 e or more.", "A Bader charge is not an oxidation state: in a salt it's usually smaller, and in an alloy it also counts how the atoms share the space.", "Our own script averages the atoms' charges, and gives any maximum of the density on a bond between two like atoms of a non-metal or metalloid to those atoms.", "Electrons between the atoms, as in an electride, count as an atom's unless the density has a maximum there."], "caution": "The crystal's structure or ground state is in some doubt; see the notes after the results.", "values": {"mean_charges_e": {"V": 0.08, "Mo": -1.14}, "charges_of_unlike_sites_e": {"V1": 0.0, "V2": 0.02, "V3": 0.12, "V4": -0.01, "V5": 0.21, "V6": 0.05, "V7": 0.1}, "mean_basin_volumes_Å3": {"V": 13.2, "Mo": 19.3}}, "structure": {"cell": {"a": 6.012, "b": 8.506, "c": 8.47}, "sites": [["V", "2a", 0, 0, 0], ["V", "2b", 0.5, 0, 0], ["V", "2c", 0.5, 0, 0.5], ["V", "4e", 0.25, 0.25, 0], ["V", "4f", 0.25, 0.25, 0.5], ["V", "8n", 0, 0.2535, 0.2465], ["V", "8o", 0.2498, 0, 0.2508], ["Mo", "2d", 0, 0, 0.5]], "relaxed_in": "r²SCAN", "starting_structure": "a guess, made by putting other elements into another crystal's structure, and relaxing or resizing it with learned potentials"}, "ground_state": {"method": "r²SCAN", "program": "our DFT code", "energy_above_hull_meV_per_atom": 14, "magnetic_order": "antiferromagnetic"}, "notes_on_the_results": {"notes": ["The remaining notes are on the crystal's structure and ground state.", "DFT often gives a metal weak moments that the real one lacks, so this one's may not be real.", "In its magnetic order, a distortion shifts atoms by up to 0.01 Å, which is averaged out in the structure that is given."]}, "run_times": {"this_property": ["Our DFT code, r²SCAN single point with Bader charges (32 atoms, 512 k-points, spin-polarised): 35 min on 16 vCPUs (AMD EPYC)."]}}